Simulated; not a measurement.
{"property": "how strain changes a point defect's energies", "host": "α-Al2O3", "formula": "Al2O3", "defect": "C on a site of O paired with F on a site of O", "symbol": "C_O–F_O", "method": "Plane-wave PAW DFT, in a supercell of 190 sites with one k-point away from Γ, Gaussian smearing of 0.01 eV and no symmetry, at 0 K and without vibrations, dispersion or spin–orbit coupling. Each charge starts from its own lowest site, structure and spin, which a search of many sites, rebonded shapes and random moves had found in r²SCAN and HSE06, without strain and with an older build. HSE06 relaxed the atoms to 0.005 eV/Å without strain, and to 0.01 at each strain of the series. DD-r²SCAN and r²SCAN each moved the atoms again, without strain. Each method has its own lattice and elastic constants, and its cutoff's middle is 510 eV in HSE06, 570 eV in DD-r²SCAN and 570 eV in r²SCAN. DD-r²SCAN is a dielectric-dependent global hybrid on r²SCAN, whose 32.2% of exact exchange is the inverse of r²SCAN's optical permittivity. G₀W₀ gives only the slope of the host's gap, on r²SCAN's orbitals and lattice and among 4×4×4 k-points. Each relaxed cell was searched for lower electronic states, with an open shell's net spin held. A strained one starts from the unstrained structure and magnetic order, so another form may come lower under strain. Dipoles come from the stress less the perfect supercell's, averaged over the defect's own symmetry. Charged formation energies have Kumagai and Oba's correction, with r²SCAN's static permittivity and its slope in the strain. Their dipoles take the band edge's own slope, in place of the program's estimated offset.", "known_error": "Against measurements, and as a share of their mean size, HSE06 missed the volumes of 12 dopants in Si, Ge, GaAs and diamond by 20% on average, the pressure shifts of 16 levels in Si, Ge, GaAs and InP by 19%, and the traceless dipoles of 6 defects in Si and diamond by 26%, with every clear sign right. Most of those levels' shifts are largely the band's own. No other host was checked, and so no oxide or nitride.", "definitions": "Strain and stress are positive in tension. The conventional cell's a lies along x and its b in the plane of x and y, and tensors are listed as xx, yy, zz, yz, xz and xy. The elastic dipole is minus the formation energy's slope in the strain, with the atoms' chemical potentials fixed. The relaxation volume is that energy's slope in the pressure, where 1 Å³ is 6.24 meV/GPa. It's the crystal's change of volume at a fixed number of sites. An atom's listed neighbours are only its nearest, and may leave out bonds that are over about a tenth longer. A charged defect's values depend on where its electrons go, and have the Fermi level tied to the valence band's top unless they name the conduction band. Where a strain splits either edge, dipoles and slopes take its mean, while the series takes the highest valence state and the lowest conduction one. Under biaxial strain the crystal is a film on the named plane with a free face, and under uniaxial stress a bar along the named direction with free sides, both by linear elasticity. Slopes are for the printed orientation under each equivalent plane or direction. The series takes at each sign the one that lowers the energy most, as if the defect could turn. Each charge is oriented and turned by itself, so the difference of two charges' printed slopes needn't be a level's. The values hold only for the printed form and its copies under the host's symmetry. Any form on an unlike site or along an unlike bond wasn't strained, though it can lie close in energy and have slopes of the other sign.", "notes": ["At the charge +2: In the search this pair lay above its separated parts at every Fermi level, so it isn't bound, and would last only while they can't move.", "At the charge +1: Another spin lay close in the search, so the spin is uncertain.", "By the search it can also take the charge -3, -1, +3, +4, +5 and +7, at which it wasn't strained.", "All the methods share a supercell and k-point that needn't have the host's symmetry. Where an unpaired electron has nearly equal orbitals to choose from, that can pick one or turn the dipole."], "host_crystal": {"space_group": "R-3c", "a_b_c_Å": {"HSE06": [4.753, 4.753, 12.98], "DD-r²SCAN": [4.719, 4.719, 12.89], "r²SCAN": [4.759, 4.759, 12.996]}, "volume_per_atom_Å3": {"HSE06": 8.46, "DD-r²SCAN": 8.29, "r²SCAN": 8.5}, "bulk_modulus_GPa": {"HSE06": 258, "DD-r²SCAN": 277, "r²SCAN": 255}, "elastic_constants_in_HSE06_GPa": {"C11": 500, "C12": 166, "C13": 121, "C14": 21, "C24": -21, "C33": 503, "C44": 150, "C56": 21, "C66": 167}, "band_gap_eV": {"HSE06": 8.17, "DD-r²SCAN": 10.51, "r²SCAN": 7.15}, "gap_under_pressure_meV_per_GPa": {"HSE06": 51.3, "DD-r²SCAN": 50.2, "r²SCAN": 49.6, "G₀W₀": 56.8}, "dipole_to_add_per_unit_charge_for_the_conduction_band_in_HSE06_eV": [17.6, 17.6, 5.3, 0.0, 0.0, 0.0]}, "states": [{"charge": 2, "net_spin_μB": 1, "structure_in_HSE06": {"point_group_within_0.04_Å": "1", "in_words": "One F has 2 Al at 1.88 to 1.98 Å and 2 Al at 2.13 to 2.21 Å, and lies 0.16 Å from a site of O, which in the perfect crystal has 4 neighbours at a mean 1.91 Å. One C has 1 O at 1.55 Å and 3 Al at 1.94 to 2.05 Å, and lies 0.58 Å from a site of O, which in the perfect crystal has 4 neighbours at a mean 1.91 Å. The host's other largest moves are O by 0.69 Å. The largest moments, in μB, are 0.55 on C.", "nearest_atoms_Å": ["C -0.17 -1.33 -0.23", "F 0.17 1.33 0.23", "O -1.12 -1.38 -1.45", "Al -0.70 2.70 -0.73", "Al -0.78 -0.13 1.16", "Al -0.47 -3.10 -1.17", "Al 1.80 -1.52 -0.74", "Al 1.82 1.22 1.58", "Al 1.86 1.25 -1.21"]}, "Bader_charges_and_volumes_in_HSE06": "F -0.95 e and 10.4 Å³; C -1.11 e and 12.4 Å³; the perfect host's Al +2.59 e and 3.1 Å³; the perfect host's O -1.72 e and 12.0 Å³", "elastic_dipole_eV": {"HSE06": [9.8, 7.9, 20.8, 1.1, -6.8, -2.5], "DD-r²SCAN": [10.1, 8.2, 21.1, 1.3, -7.3, -2.7], "r²SCAN": [9.9, 7.8, 21.0, 1.2, -6.8, -2.6]}, "relaxation_volume_Å3": {"HSE06": 8.1, "DD-r²SCAN": 7.8, "r²SCAN": 8.3}, "relaxation_volume_with_the_Fermi_level_at_the_conduction_band_Å3": {"HSE06": 24.6, "DD-r²SCAN": 23.9, "r²SCAN": 24.2}, "slopes_of_the_formation_energy": {"meV_per_%_of_biaxial_strain": {"(0 0 1)": {"HSE06": -77, "DD-r²SCAN": -81, "r²SCAN": -78}}, "meV_per_%_of_strain_under_uniaxial_stress": {"[1 0 0]": {"HSE06": -37, "DD-r²SCAN": -38, "r²SCAN": -38}, "[0 1 0]": {"HSE06": -39, "DD-r²SCAN": -42, "r²SCAN": -41}, "[1 1 0]": {"HSE06": -4, "DD-r²SCAN": -5, "r²SCAN": -4}}}}, {"charge": 1, "net_spin_μB": 2, "structure_in_HSE06": {"point_group_within_0.04_Å": "1", "in_words": "One F has 2 Al at 1.87 to 1.97 Å and 1 Al at 2.15 Å, and lies 0.18 Å from a site of O, which in the perfect crystal has 4 neighbours at a mean 1.91 Å. One C has 4 Al at 1.93 to 2.10 Å, and lies on a site of O, which in the perfect crystal has 4 neighbours at a mean 1.91 Å. The largest moments, in μB, are 1.17 on C and 0.11 on Al.", "nearest_atoms_Å": ["C -0.78 0.01 1.12", "F 0.78 -0.01 -1.12", "Al 2.45 0.01 -1.97", "Al -0.03 -1.56 0.29", "Al -0.04 1.49 -0.16", "Al -2.52 0.02 2.06", "Al -0.11 1.40 2.55", "Al -0.08 -1.46 -2.46"]}, "Bader_charges_and_volumes_in_HSE06": "F -0.95 e and 10.5 Å³; C -1.68 e and 14.4 Å³", "elastic_dipole_eV": {"HSE06": [7.4, 7.2, 18.4, 2.9, -5.8, -0.7], "DD-r²SCAN": [7.7, 7.6, 19.1, 3.1, -6.2, -0.7], "r²SCAN": [7.3, 7.0, 18.4, 2.9, -5.8, -0.8]}, "relaxation_volume_Å3": {"HSE06": 7.0, "DD-r²SCAN": 6.8, "r²SCAN": 7.0}, "relaxation_volume_with_the_Fermi_level_at_the_conduction_band_Å3": {"HSE06": 15.2, "DD-r²SCAN": 14.8, "r²SCAN": 15.0}, "slopes_of_the_formation_energy": {"meV_per_%_of_biaxial_strain": {"(0 0 1)": {"HSE06": -57, "DD-r²SCAN": -61, "r²SCAN": -57}}, "meV_per_%_of_strain_under_uniaxial_stress": {"[1 0 0]": {"HSE06": -16, "DD-r²SCAN": -17, "r²SCAN": -17}, "[0 1 0]": {"HSE06": -21, "DD-r²SCAN": -22, "r²SCAN": -21}, "[1 1 0]": {"HSE06": -24, "DD-r²SCAN": -26, "r²SCAN": -23}}}}, {"charge": 0, "net_spin_μB": 1, "structure_in_HSE06": {"point_group_within_0.04_Å": "1", "in_words": "One C has 4 Al at 1.90 to 1.97 Å, and lies on a site of O, which in the perfect crystal has 4 neighbours at a mean 1.91 Å. One F has 2 Al at 1.84 to 1.90 Å, and lies 0.26 Å from a site of O, which in the perfect crystal has 4 neighbours at a mean 1.91 Å. The largest moments, in μB, are 0.58 on C.", "nearest_atoms_Å": ["C -1.19 -0.65 0.02", "F 1.19 0.65 -0.02", "Al 1.94 2.06 -0.93", "Al 1.89 -0.85 0.90", "Al -0.53 -2.18 -0.88", "Al -2.92 -0.81 0.85", "Al -0.70 0.63 1.39", "Al -0.55 0.55 -1.40"]}, "Bader_charges_and_volumes_in_HSE06": "C -2.33 e and 15.4 Å³; F -0.95 e and 10.6 Å³", "elastic_dipole_eV": {"HSE06": [13.0, 11.1, 13.0, 1.2, -4.6, 0.1], "DD-r²SCAN": [13.6, 11.5, 13.5, 1.4, -4.9, 0.1], "r²SCAN": [12.8, 10.9, 12.8, 1.3, -4.6, 0.1]}, "relaxation_volume_Å3": {"HSE06": 7.7, "DD-r²SCAN": 7.5, "r²SCAN": 7.7}, "slopes_of_the_formation_energy": {"meV_per_%_of_biaxial_strain": {"(0 0 1)": {"HSE06": -178, "DD-r²SCAN": -186, "r²SCAN": -177}}, "meV_per_%_of_strain_under_uniaxial_stress": {"[1 0 0]": {"HSE06": -73, "DD-r²SCAN": -76, "r²SCAN": -73}, "[0 1 0]": {"HSE06": -49, "DD-r²SCAN": -51, "r²SCAN": -49}, "[1 1 0]": {"HSE06": -66, "DD-r²SCAN": -70, "r²SCAN": -66}}}}], "levels": [{"transition": "(+2/+1)", "notes": ["These charges' lowest forms are different centres, on unlike sites, along unlike axes or with their parts exchanged. So this level and its shifts hold only if the defect can move from one to the other."], "above_the_valence_band_eV": {"HSE06": 2.59, "DD-r²SCAN": 3.45, "r²SCAN": 1.64}, "growth_of_its_distance_from_the_valence_band_meV_per_GPa": {"HSE06": -7, "DD-r²SCAN": -6, "r²SCAN": -8}, "growth_of_its_distance_from_the_conduction_band_meV_per_GPa": {"HSE06": 58, "DD-r²SCAN": 56, "r²SCAN": 58}}, {"transition": "(+1/0)", "notes": ["These charges' lowest forms are different centres, on unlike sites, along unlike axes or with their parts exchanged. So this level and its shifts hold only if the defect can move from one to the other."], "above_the_valence_band_eV": {"HSE06": 3.06, "DD-r²SCAN": 4.23, "r²SCAN": 2.32}, "growth_of_its_distance_from_the_valence_band_meV_per_GPa": {"HSE06": 4, "DD-r²SCAN": 4, "r²SCAN": 4}, "growth_of_its_distance_from_the_conduction_band_meV_per_GPa": {"HSE06": 47, "DD-r²SCAN": 46, "r²SCAN": 46}}], "agreement_of_the_methods": "Each of the defect's volumes and slopes has 3 methods. Of the 20 that aren't close to zero, they agree on every sign, and their range is a median 5% of the largest size. They agree on the order of the charges' volumes.", "series_in_HSE06": {"hydrostatic_pressure": {"volume_change_%": [-1.5, 0.0, 1.5], "pressure_GPa": [3.99, 0.0, -3.74], "band_gap_eV": [8.369, 8.17, 7.973], "charge_+2": {"change_in_formation_energy_meV": [195, 0, -196], "the_same_at_the_conduction_band_meV": [593, 0, -590], "mean_distance_from_F_to_its_2_nearest_Al_Å": [1.921, 1.932, 1.943], "mean_distance_from_C_to_its_1_nearest_O_Å": [1.545, 1.546, 1.546]}, "charge_+1": {"change_in_formation_energy_meV": [169, 0, -168], "the_same_at_the_conduction_band_meV": [368, 0, -365], "mean_distance_from_F_to_its_2_nearest_Al_Å": [1.909, 1.92, 1.929], "mean_distance_from_C_to_its_4_nearest_Al_Å": [2.009, 2.021, 2.033]}, "charge_0": {"change_in_formation_energy_meV": [186, 0, -186], "mean_distance_from_C_to_its_4_nearest_Al_Å": [1.921, 1.93, 1.94], "mean_distance_from_F_to_its_2_nearest_Al_Å": [1.86, 1.869, 1.878]}, "(+2/+1)_between_different_centres_above_the_valence_band_eV": [2.56, 2.586, 2.614], "(+1/0)_between_different_centres_above_the_valence_band_eV": [3.081, 3.064, 3.047]}, "biaxial_strain_on_(0 0 1)": {"strain_%": [-2.0, -1.0, 0.0, 1.0, 2.0], "stress_GPa": [-13.01, -6.29, 0.0, 5.88, 11.37], "volume_change_per_unit_strain": 1.52, "band_gap_eV": [8.594, 8.408, 8.17, 7.843, 7.519], "rise_of_the_valence_top_beyond_its_mean_slope_meV": [222, 88, 0, -2, -6], "charge_+2": {"change_in_formation_energy_meV": [579, 247, 0, -84, -182], "the_same_at_the_conduction_band_meV": [1427, 723, 0, -737, -1484], "mean_distance_from_F_to_its_2_nearest_Al_Å": [1.913, 1.922, 1.932, 1.941, 1.95], "mean_distance_from_C_to_its_1_nearest_O_Å": [1.55, 1.549, 1.546, 1.542, 1.539]}, "charge_+1": {"change_in_formation_energy_meV": [311, 138, 0, -65, -148], "the_same_at_the_conduction_band_meV": [735, 376, 0, -392, -798], "mean_distance_from_F_to_its_2_nearest_Al_Å": [1.896, 1.908, 1.92, 1.932, 1.945], "mean_distance_from_C_to_its_4_nearest_Al_Å": [1.992, 2.006, 2.021, 2.037, 2.053]}, "charge_0": {"change_in_formation_energy_meV": [344, 175, 0, -181, -368], "mean_distance_from_C_to_its_4_nearest_Al_Å": [1.91, 1.92, 1.93, 1.941, 1.951], "mean_distance_from_F_to_its_2_nearest_Al_Å": [1.848, 1.859, 1.869, 1.879, 1.89]}, "(+2/+1)_between_different_centres_above_the_valence_band_eV": [2.317, 2.477, 2.586, 2.604, 2.621], "(+1/0)_between_different_centres_above_the_valence_band_eV": [3.098, 3.101, 3.064, 2.948, 2.844]}, "uniaxial_stress_along_[1 0 0]_unless_another_is_named": {"strain_%": [-1.0, 0.0, 1.0], "stress_GPa": [-4.3, 0.0, 4.23], "volume_change_per_unit_strain": 0.53, "band_gap_eV": [8.242, 8.17, 8.053], "rise_of_the_valence_top_beyond_its_mean_slope_meV": [40, 0, 0], "charge_+2": {"direction": ["[1 1 0]", null, "[0 1 0]"], "change_in_formation_energy_meV": [83, 0, -38], "the_same_at_the_conduction_band_meV": [227, 0, -272], "mean_distance_from_F_to_its_2_nearest_Al_Å": [1.921, 1.932, 1.936], "mean_distance_from_C_to_its_1_nearest_O_Å": [1.549, 1.546, 1.546]}, "charge_+1": {"direction": ["[1 0 0]", null, "[1 1 0]"], "change_in_formation_energy_meV": [55, 0, -28], "the_same_at_the_conduction_band_meV": [127, 0, -145], "mean_distance_from_F_to_its_2_nearest_Al_Å": [1.913, 1.92, 1.912], "mean_distance_from_C_to_its_4_nearest_Al_Å": [2.017, 2.021, 2.029]}, "charge_0": {"direction": ["[0 1 0]", null, "[1 0 0]"], "change_in_formation_energy_meV": [48, 0, -75], "mean_distance_from_C_to_its_4_nearest_Al_Å": [1.927, 1.93, 1.934], "mean_distance_from_F_to_its_2_nearest_Al_Å": [1.862, 1.869, 1.864]}, "(+2/+1)_between_different_centres_above_the_valence_band_eV": [2.557, 2.586, 2.596], "(+1/0)_between_different_centres_above_the_valence_band_eV": [3.058, 3.064, 3.017]}}, "run_times": ["HSE06 relaxation and search for lower states of the perfect supercell, in the DFT code (190 atoms): 35 s on one H200.", "HSE06 relaxation and search for lower states, in the DFT code, 3 runs (190 atoms): 26 to 39 s each on one H100.", "HSE06 relaxations and searches for lower states under strain of the perfect supercell, in the DFT code (190 atoms): 43 s on one H100.", "HSE06 relaxations and searches for lower states under strain of the perfect supercell, in the DFT code, 4 runs (190 atoms): 38 to 74 s each on one H200.", "HSE06 relaxations and searches for lower states under strain, in the DFT code, 3 runs (190 atoms): 152 to 164 s each on one H100.", "DD-r²SCAN relaxation and search for lower states of the perfect supercell, in the DFT code (190 atoms): 36 s on one H200.", "DD-r²SCAN relaxation and search for lower states, in the DFT code, 3 runs (190 atoms): 36 to 38 s each on one H100.", "r²SCAN relaxation and search for lower states of the perfect supercell, in the DFT code (190 atoms): 118 s on 8 vCPUs (AMD EPYC).", "r²SCAN relaxation and search for lower states, in the DFT code, 3 runs (190 atoms): 173 to 250 s each on 8 vCPUs (AMD EPYC 9755)."]}